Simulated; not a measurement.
{"property": "migration barrier, by several methods", "host": "La2O3", "host_structure": "hexagonal", "defect": "vacancy of La", "charge": -3, "unpaired_electrons": 0, "definition": "One hop of an atom of La into the fully charged vacancy, over the second shortest distance between two sites of that element (in r²SCAN's perfect crystal, 3.85 Å), counted from the lower of its two ends. It had one elastic band, and no other path or form was sought, so it needn't be the barrier to long-range diffusion. That charge needn't be the stable one. This hop runs at 36° to the c axis, which lies along z.", "in_every_method": "The structures are r²SCAN's, in fixed supercells on the host's r²SCAN lattice, and the other methods' values are at those. A method shares the doubts of those that it builds on. There is no zero-point, thermal or spin–orbit term, and the two functionals have no added dispersion term. The supercells have no spin polarisation. A charged cell has a uniform background, and no correction, which would nearly cancel in a barrier.", "check_against_measurements": "The measured barriers were in cubic halides, LiH, MgO and SrTiO₃, and all but one were under 1 eV, so they say little of other oxides, nitrides or higher charges, whose errors may be several times as large.", "methods": [{"method": "r²SCAN", "program": "dft", "how": "Plane-wave PAW DFT at 520 eV, in 240 sites. The structures were relaxed with Γ alone, and the value is from single points with one mean-value k-point.", "known_error": "It missed 18 measured barriers of vacancies in simple salts and oxides by 0.10 eV on average (at worst 0.34 too low).", "barrier_eV": 1.61, "energies_of_the_band's_images_as_relaxed_eV": [0.0, 0.35, 1.11, 1.6, 1.11, 0.35, 0.0]}, {"method": "HSE06", "program": "dft", "how": "r²SCAN's value, plus the change from r²SCAN to HSE06 in self-consistent single points, in 90 sites at 520 eV with 2×2×2 k-points.", "known_error": "It missed 18 measured barriers of vacancies in simple salts and oxides by 0.12 eV on average (at worst 0.38 too low).", "barrier_eV": 1.69}, {"method": "RPA+ on r²SCAN's orbitals", "program": "dft", "how": "r²SCAN's value, plus the change from r²SCAN to exact exchange with random-phase correlation and a local short-range correction, evaluated once on r²SCAN's orbitals. That is for the whole cell of 90 sites at 500 eV, without the cores' correlation, at the one k-point (½, ½, 0).", "known_error": "It missed 18 measured barriers of vacancies in simple salts and oxides by 0.09 eV on average (at worst 0.33 too low). Another k-point moved its change by up to 0.24 eV in a test with a small gap, and by 0.03 or less in four others.", "barrier_eV": 1.7, "each_run_with_its_scf": ["34.1 minutes on 32 vCPUs, with 26 GiB", "32.0 minutes on 32 vCPUs, with 26 GiB"]}, {"method": "RPA+ on HSE06's orbitals", "program": "dft", "how": "HSE06's value, plus the change from HSE06 to exact exchange with random-phase correlation and a local short-range correction, evaluated once on HSE06's orbitals. That is for the whole cell of 90 sites at 500 eV, without the cores' correlation, at the one k-point (½, ½, 0).", "known_error": "It missed 18 measured barriers of vacancies in simple salts and oxides by 0.09 eV on average (at worst 0.34 too low). Other k-points moved its change by up to 0.05 eV in five hops in Si and Ge.", "barrier_eV": 1.69, "each_run_with_its_scf": ["36.9 minutes on 32 vCPUs, with 41 GiB", "40.7 minutes on 32 vCPUs, with 41 GiB"]}, {"method": "CCSD(T) embedded in RPA+", "program": "dft", "how": "The value in RPA+ on HSE06's orbitals, plus the change when coupled cluster with singles, doubles and perturbative triples replaces it for 64 electrons on and around 4 La and 4 O, in the same cell and at the same k-point. It keeps about 8 to 11 virtual natural orbitals for each occupied one, with an MP2 correction for more. The rest of the crystal stays in RPA+.", "known_error": "It missed 18 measured barriers of vacancies in simple salts and oxides by 0.09 eV on average (at worst 0.34 too low). A larger region or more virtual orbitals moved it by up to 0.03 eV in five simple closed-shell hops.", "barrier_eV": 1.74, "each_run_with_its_scf_and_rpa": ["91.6 minutes on 32 vCPUs, with 41 GiB", "104.1 minutes on 32 vCPUs, with 41 GiB"]}], "warnings_in_those_runs": {"correlation_precision": "With these settings, the correlated method runs partly below double precision."}, "structures": {"about": "r²SCAN's places in the smaller cell, in Å, of the atoms near the change, at the minimum and then at the saddle, where like atoms are paired by nearness. A star marks CCSD(T)'s region.", "unit_cell_ang": [[3.936, 0.0, 0.0], [-1.968, 3.408, 0.0], [0.0, 0.0, 6.124]], "supercell_ang": [[-5.904, 10.225, 0.0], [-5.904, -10.225, 0.0], [0.0, 6.817, 12.248]], "atoms": ["La* 0.00 0.00 0.00 → 0.00 1.18 1.52", "O* 0.00 -0.08 2.31 → 0.00 -0.02 3.42", "O* 0.00 2.32 -0.22 → 0.00 2.38 -0.39", "La* -1.95 -1.02 3.07 → -2.10 -1.17 3.27", "La* 1.94 -1.02 3.07 → 2.09 -1.17 3.27", "O* 2.00 -1.11 0.60 → 1.75 -0.81 0.95", "O* -2.00 -1.11 0.60 → -1.76 -0.81 0.95", "La* 0.00 0.07 6.03 → 0.00 0.11 5.92", "O -2.08 3.52 2.31 → -1.76 3.17 2.08", "O 2.08 3.52 2.31 → 1.76 3.18 2.09", "O 0.00 -2.30 -1.46 → 0.00 -2.52 -1.54", "O 0.00 -2.15 4.60 → 0.00 -2.57 4.62", "O 2.21 1.04 -1.63 → 2.39 1.14 -1.72", "O -2.21 1.04 -1.64 → -2.39 1.14 -1.72", "O 2.22 1.03 4.72 → 2.39 1.22 4.76", "O -2.23 1.04 4.72 → -2.39 1.22 4.76"]}, "run_times": ["r²SCAN relaxation of the crystal, in the DFT code (5 atoms): 18 s on 16 vCPUs (AMD EPYC).", "r²SCAN relaxation, in the DFT code, 4 runs (89 to 239 atoms): 38 to 127 s each on 16 vCPUs (AMD EPYC).", "r²SCAN elastic band, in the DFT code, 2 runs (89 to 239 atoms): 113 to 339 s each on 32 vCPUs (AMD EPYC).", "r²SCAN single point, in the DFT code, 4 runs (89 to 239 atoms): 38 to 119 s each on 16 vCPUs (AMD EPYC).", "HSE06 single point, in the DFT code, 2 runs (89 atoms): 163 to 183 s each on 16 vCPUs (AMD EPYC).", "RPA+ single point on r²SCAN's orbitals, in the DFT code, 2 runs (89 atoms): 1,921 to 2,047 s each on 32 vCPUs (AMD EPYC).", "RPA+ single point on HSE06's orbitals, in the DFT code, 2 runs (89 atoms): 2,214 to 2,443 s each on 32 vCPUs (AMD EPYC).", "CCSD(T) within RPA+ single point on HSE06's orbitals, in the DFT code, 2 runs (89 atoms): 5,498 to 6,250 s each on 32 vCPUs (AMD EPYC)."]}